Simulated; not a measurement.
{"formula": "Y3Sn7", "space_group": "Cmmm", "property": "Bader charges", "method": {"name": "r²SCAN, with Bader's analysis of the density", "program": "our DFT code", "known_error": "In our tests on over 100 crystals, our DFT code's and VASP's mean charges of an element differed by 0.01 e in the median, and by about 0.3 e at most, in perchlorates, where our DFT code's match a calculation with all the electrons."}, "notes": ["Sites are numbered by element in the order of the structure's list, and are given only where an element's atoms differ by 0.05 e or more.", "A Bader charge is not an oxidation state: in a salt it's usually smaller, and in an alloy it also counts how the atoms share the space.", "Our own script averages the atoms' charges, and gives any maximum of the density on a bond between two like atoms of a non-metal or metalloid to those atoms.", "Electrons between the atoms, as in an electride, count as an atom's unless the density has a maximum there.", "The values leave out spin–orbit coupling."], "values": {"mean_charges_e": {"Y": 1.56, "Sn": -0.67}, "charges_of_unlike_sites_e": {"Sn1": -0.55, "Sn2": -0.55, "Sn3": -0.54, "Sn4": -0.98}, "mean_basin_volumes_Å3": {"Y": 17.2, "Sn": 30.0}}, "structure": {"cell": {"a": 4.43, "b": 26.383, "c": 4.475}, "sites": [["Y", "2a", 0, 0, 0], ["Y", "4i", 0, 0.1864, 0], ["Sn", "2c", 0.5, 0, 0.5], ["Sn", "4i", 0, 0.4041, 0], ["Sn", "4j", 0, 0.0962, 0.5], ["Sn", "4j", 0, 0.2876, 0.5]], "relaxed_in": "r²SCAN", "starting_structure": "a guess, made by putting other elements into a known structure and scaling its cell"}, "ground_state": {"method": "r²SCAN", "program": "our DFT code", "energy_above_hull_meV_per_atom": 37, "magnetic_order": "none"}, "notes_on_the_results": {"notes": ["The remaining notes are on the crystal's structure and ground state.", "Another structure of this formula, one built by analogy with a form of Tb₃Sn₇, in space group Cmmm too but with its atoms arranged differently, lies 18 meV per atom below the crystal."]}, "run_times": {"this_property": ["Our DFT code, r²SCAN single point with Bader charges (10 atoms, 432 k-points): 12 s on 16 vCPUs (AMD EPYC)."]}}